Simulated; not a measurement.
{"material": "F-43m ScNiSb(110) on Pnma LaGaO₃(001)", "family": "junctions of semiconductors and insulators", "design": {"substrate": "LaGaO3", "film": "ScNiSb", "fit": 1}, "method": "One abrupt interface between two stoichiometric slabs in vacuum, at 0 K, with the film strained to the substrate. Indices are on the axes of each space group's standard setting. Each crystal was relaxed beforehand in r²SCAN+rVV10 in VASP. The learned potential PET-MAD ranked its faces and endings, and with D3 chose the arrangement, and but for magnetic metals and some other magnets set the film's thinning and inner displacements and each slab's far face, which DFT holds as they are. r²SCAN+rVV10 in our DFT code (PAW, 480 eV, dipole correction) relaxed up to 6 Å on each side of the interface, and the same atoms of each slab alone, for up to three pairs of endings. The values are those of the pair with the highest work of separation less the cost of its two cuts, which is the potential's less what the bare slabs gain in DFT. Band edges are those of the unstrained bulk crystals in HSE06, plus any spin–orbit shift from r²SCAN in VASP, lined up by the atoms' potentials in each slab's middle, and followed to the interface along any field there.", "check_against_measurements": {"summary": "The valence offsets were compared with published measurements on 103 pairs, whatever face was measured, and the conduction offsets on 40, many of them derived from measured gaps. They were 0.91 and 0.93 eV off (root mean square). Half of the valence offsets were within 0.38 eV, but 19 missed by over 1 eV, and the worst by 3.9 eV. Sorted afterwards, those with a face that is said to be made neutral by a partly filled plane, or with a warning of a field, did no better than predicting no change, and those with a gap of over 6 eV were about 1.2 eV off. The work and the dipole are unchecked. About a fifth of the library was added after this comparison: most of its magnets, ordered alloys and semimetals, every crystal of over 24 atoms, and those with Pr, Nd or a noble gas.", "properties": {"valence offset": {"bar": "missed, with a mean error in a change of 0.92 eV, against a bar of 0.35 and 1.76 for predicting no change", "least_change_taken_as_resolved": "0.95 eV"}, "conduction offset": {"bar": "missed, with a mean error in a change of 0.70 eV, against a bar of 0.35 and 1.42 for predicting no change", "least_change_taken_as_resolved": "0.95 eV"}}}, "known_limit": "Our DFT code often warns that a k-mesh, which is shifted off Γ, lacks the crystal's symmetry. For 107 bulk crystals with that warning, the HSE06 gaps were within 0.1 eV of VASP's. Its effect on the slabs is untested.", "warnings": ["Nothing tests how far the two crystals would react in time, or whether this interface could be grown. Other faces, endings or oxygen contents can give very different values."], "caution": "Some of these results are doubtful; see the notes after them.", "substrate": {"formula": "LaGaO3", "space_group": "Pnma", "lattice_lengths_A": [5.491, 7.771, 5.51], "face": "(001)", "cells_in_the_ending": 1, "outer_planes_before_relaxing": "O₂, O at 0.9 Å, La₂Ga₂ at 1.2 Å, O at 1.6 Å (the cut goes through a plane of O₄, and leaves it partly filled, with O₂)", "on_the_relaxed_bare_face": "each element's outermost atom lies at a depth of 0.0 Å for O, 0.9 Å for La and 1.0 Å for Ga", "hse06_gap_eV": 5.5, "r2scan_rvv10_gap_without_spin_orbit_coupling_eV": 4.46, "spin_orbit_coupling_included": true, "bare_ionisation_energy_eV": 7.47, "bare_electron_affinity_eV": 1.97}, "film": {"formula": "ScNiSb", "space_group": "F-43m", "lattice_lengths_A": [6.066, 6.066, 6.066], "face": "(110)", "cells_in_the_ending": 1, "outer_planes_before_relaxing": "ScNiSb, ScNiSb at 2.1 Å", "on_the_relaxed_bare_face": "each element's outermost atom lies at a depth of 0.0 Å for Sb, 0.2 Å for Sc and 0.3 Å for Ni", "note": "The lattice lengths are the unstrained crystal's, and the bare levels the strained film's.", "hse06_gap_eV": 0.36, "r2scan_rvv10_gap_without_spin_orbit_coupling_eV": 0.35, "spin_orbit_coupling_included": true, "bare_ionisation_energy_eV": 4.13, "bare_electron_affinity_eV": 3.77}, "fit": "3 cells of ScNiSb(110) on 2 of LaGaO₃(001), with [1-1-2] along [010], in 85.3 Å² and 239 atoms; the film is strained by +4.6% and +4.5% in the plane and −2.6% along its normal", "values": {"valence_offset_eV": 3.88, "conduction_offset_eV": -1.27, "work_of_separation_J_per_m2": 1.85, "shortest_distance_across_A": 1.96, "interface_dipole_eV": 0.53, "alignment": "straddling (type I), with the lower conduction edge in ScNiSb and the higher valence edge in ScNiSb"}, "standard_errors": {"valence_offset_eV": 0.03, "conduction_offset_eV": 0.03, "interface_dipole_eV": 0.1}, "definitions": {"valence_offset_eV": "The film's valence edge less the substrate's.", "conduction_offset_eV": "The film's conduction edge less the substrate's.", "work_of_separation_J_per_m2": "The energy to part the interface into two relaxed slabs, with the film still strained.", "shortest_distance_across_A": "The shortest distance between an atom of the substrate and one of the film.", "interface_dipole_eV": "How far joining raises the film's levels against the substrate's, from where a common vacuum level puts them.", "standard_errors": "Rough allowances for tied endings, a field in a slab, charge in r²SCAN's bands or a semimetal's gap on the k-mesh. They aren't statistical, and leave out the method's own error."}, "search": ["the learned potential PET-MAD, with D3's dispersion, relaxed 48 placings of 2 pairs of endings, and has a work of separation of 1.92 J/m² for this one", "LaGaO₃ ends, before relaxing and in one cell of its face, in O₂, O at 0.9 Å, La₂Ga₂ at 1.2 Å, O at 1.6 Å (the cut goes through a plane of O₄, and leaves it partly filled, with O₂)", "ScNiSb ends, before relaxing and in one cell of its face, in ScNiSb, ScNiSb at 2.1 Å"], "other_endings": ["in the same DFT with LaGaO₃ ending in O₂, O at 1.1 Å, La₂Ga₂ at 1.5 Å, O at 1.9 Å (the cut goes through a plane of O₄, and leaves it partly filled, with O₂), which ranks 0.00 J/m² behind: valence offset +3.82 eV, conduction offset −1.32 eV, dipole +0.33 eV and work of separation 1.85 J/m², with a bare ionisation energy of 7.62 eV for LaGaO₃ and Sc–O nearest across (its joined cell's furthest atom, of O, moved 3.02 Å; less sure, for a rearranged joined cell and the start of a reaction or of mixing)", "another pair of endings ties with the first, in this ranking or in the potential's alone, so its values could have come first"], "bonding": "shortest distance across 1.96 Å (Sc–O, the film's atom first); contacts within 1.17 times their covalent radii and 0.7 Å of both atoms' shortest: Sc–O 5.9 per nm² at 1.96–2.16 Å, Ni–O 1.2 per nm² at 2.14 Å, Ni–Ga 1.2 per nm² at 2.41 Å, Sb–Ga 1.2 per nm² at 3.05 Å, Ni–La 1.2 per nm² at 3.24 Å, Sb–La 3.5 per nm² at 3.28–3.64 Å", "structure": {"cell_A": [[0.0, 7.771, 0.0], [-10.982, 0.0, 0.0], [0.0, 0.0, 56.0]], "symbols": "O O O La Ga Ga La O O O O O O La Ga Ga La O O O O O O La Ga Ga La O O O O O O La Ga Ga La O O O O O O La Ga Ga La O O O O O O La Ga Ga La O O O O O O La Ga Ga La O O O O O O La Ga Ga La O O O O O O La Ga Ga La O O O O O O La Ga Ga La O O O O O O La Ga Ga La O O O O O O La Ga Ga La O O O O O O La Ga Ga La O O O O O O La Ga Ga La O O O Sc Ni Sb Sc Ni Sb Sc Ni Sb Sc Ni Sb Sc Ni Sb Sc Ni Sb Sc Ni Sb Sc Ni Sb Sc Ni Sb Sc Ni Sb Sc Ni Sb Sc Ni Sb Sc Ni Sb Sc Ni Sb Sc Ni Sb Sc Ni Sb Sc Ni Sb Sc Ni Sb Sc Ni Sb Sc Ni Sb Sc Ni Sb Sc Ni Sb Sc Ni Sb Sc Ni Sb Sc Ni Sb Sc Ni Sb Sc Ni Sb Sc Ni Sb Sc Ni Sb Sc Ni Sb Sc Ni Sb Sc Ni Sb Sc Ni Sb", "substrate_atoms": 140, "positions_from_the_learned_potential_A": [[-0.95, 3.84, 7.36], [-0.94, 0.04, 7.36], [-3.0, 5.83, 7.97], [-5.44, 1.95, 8.28], [-2.55, 7.71, 8.36], [-2.55, 3.96, 8.36], [-0.01, 5.83, 8.28], [-2.86, 1.94, 8.42], [-4.21, 4.03, 9.52], [-4.21, 7.63, 9.52], [-1.54, 4.17, 9.97], [-1.54, 7.48, 9.96], [-0.12, 1.94, 10.69], [-2.89, 5.83, 11.06], [-5.48, 0.01, 11.08], [-5.48, 3.87, 11.08], [-2.67, 1.94, 11.05], [-5.37, 5.83, 11.42], [-3.98, 3.58, 12.32], [-3.98, 0.3, 12.32], [-1.23, 3.6, 12.61], [-1.23, 0.29, 12.61], [-2.7, 5.83, 13.46], [-5.37, 1.94, 13.81], [-2.75, 0.0, 13.84], [-2.75, 3.89, 13.84], [-0.12, 5.83, 13.87], [-2.8, 1.94, 14.22], [-4.26, 4.17, 15.07], [-4.26, 7.48, 15.07], [-1.52, 4.17, 15.36], [-1.52, 7.48, 15.36], [-0.05, 1.94, 16.21], [-2.87, 5.83, 16.57], [-5.49, 0.0, 16.59], [-5.49, 3.89, 16.59], [-2.62, 1.94, 16.62], [-5.44, 5.83, 16.98], [-3.97, 3.6, 17.83], [-3.97, 0.29, 17.83], [-1.23, 3.6, 18.12], [-1.23, 0.29, 18.12], [-2.7, 5.83, 18.97], [-5.37, 1.94, 19.32], [-2.75, 0.0, 19.35], [-2.75, 3.89, 19.35], [-0.12, 5.83, 19.38], [-2.8, 1.94, 19.73], [-4.24, 4.19, 20.63], [-4.2, 7.45, 20.67], [-1.5, 4.16, 20.89], [-1.44, 7.46, 20.79], [-0.03, 1.93, 21.8], [-2.78, 5.88, 22.16], [-5.48, 7.75, 22.15], [-5.5, 3.89, 22.06], [-2.72, 1.91, 22.18], [-5.7, 5.82, 22.44], [-4.06, 3.88, 23.44], [-4.08, 7.71, 23.49], [-1.21, 3.66, 23.67], [-1.41, 0.21, 23.42], [-2.35, 5.77, 24.67], [-5.35, 2.06, 24.88], [-2.66, 7.72, 24.99], [-2.76, 3.86, 24.91], [-10.96, 5.71, 24.93], [-2.91, 1.91, 24.85], [-4.18, 4.29, 26.16], [-4.05, 7.18, 26.22], [-6.44, 3.84, 7.36], [-6.43, 0.04, 7.36], [-8.49, 5.83, 7.97], [-10.93, 1.95, 8.28], [-8.04, 7.71, 8.36], [-8.04, 3.96, 8.36], [-5.51, 5.83, 8.28], [-8.35, 1.94, 8.42], [-9.7, 4.03, 9.52], [-9.7, 7.63, 9.52], [-7.03, 4.17, 9.97], [-7.03, 7.48, 9.96], [-5.61, 1.94, 10.69], [-8.38, 5.83, 11.06], [-10.97, 0.01, 11.08], [-10.97, 3.87, 11.08], [-8.16, 1.94, 11.05], [-10.86, 5.83, 11.42], [-9.47, 3.58, 12.32], [-9.47, 0.3, 12.32], [-6.72, 3.6, 12.61], [-6.72, 0.29, 12.61], [-8.19, 5.83, 13.46], [-10.86, 1.94, 13.81], [-8.24, 0.0, 13.84], [-8.24, 3.89, 13.84], [-5.61, 5.83, 13.87], [-8.29, 1.94, 14.22], [-9.76, 4.17, 15.07], [-9.76, 7.48, 15.07], [-7.01, 4.17, 15.36], [-7.01, 7.48, 15.36], [-5.54, 1.94, 16.21], [-8.36, 5.83, 16.57], [0.0, 0.0, 16.59], [0.0, 3.89, 16.59], [-8.11, 1.94, 16.62], [-10.93, 5.83, 16.98], [-9.46, 3.6, 17.83], [-9.46, 0.29, 17.83], [-6.72, 3.6, 18.12], [-6.72, 0.29, 18.12], [-8.19, 5.83, 18.97], [-10.86, 1.94, 19.32], [-8.24, 0.0, 19.35], [-8.24, 3.89, 19.35], [-5.61, 5.83, 19.38], [-8.29, 1.94, 19.73], [-9.75, 4.18, 20.57], [-9.66, 7.51, 20.69], [-6.98, 4.1, 20.81], [-6.97, 7.59, 20.88], [-5.33, 1.92, 21.84], [-8.31, 5.81, 21.99], [-0.02, 7.75, 22.11], [-10.97, 3.89, 22.07], [-8.15, 1.87, 22.1], [-10.88, 5.84, 22.51], [-9.43, 3.62, 23.24], [-9.55, 0.34, 23.6], [-6.81, 3.46, 23.45], [-6.77, 0.4, 23.8], [-8.16, 5.9, 24.45], [-0.04, 1.91, 24.72], [-8.24, 0.03, 25.06], [-8.2, 4.03, 24.65], [-5.54, 5.83, 24.81], [-6.82, 3.8, 25.97], [-9.55, 3.44, 25.84], [-0.91, 7.75, 26.05], [-10.86, 0.47, 48.42], [-0.79, 5.65, 48.36], [-1.78, 3.16, 48.64], [-10.9, 4.41, 46.47], [-0.83, 1.82, 46.45], [-1.77, 7.04, 46.45], [-10.9, 0.53, 44.37], [-0.84, 5.72, 44.36], [-1.77, 3.15, 44.37], [-10.9, 4.42, 42.3], [-0.84, 1.83, 42.3], [-9.09, 1.85, 42.3], [-3.58, 5.72, 40.21], [-0.84, 5.72, 40.21], [-1.77, 3.15, 40.21], [-10.9, 4.42, 38.12], [-0.84, 1.83, 38.12], [-9.09, 1.85, 38.12], [-10.9, 0.54, 36.03], [-0.84, 5.72, 36.03], [-1.77, 3.15, 36.03], [-10.9, 4.42, 33.94], [-0.84, 1.83, 33.94], [-9.09, 1.85, 33.94], [-10.89, 0.53, 31.86], [-0.84, 5.72, 31.89], [-1.77, 3.16, 31.89], [-10.88, 4.36, 29.86], [-0.8, 1.82, 29.83], [-9.05, 1.8, 29.73], [-0.01, 0.39, 27.78], [-0.81, 5.65, 28.04], [-1.62, 3.21, 27.68], [-7.2, 3.06, 48.42], [-8.11, 0.47, 48.36], [-9.1, 5.75, 48.64], [-7.24, 7.0, 46.47], [-8.15, 4.41, 46.45], [-9.1, 1.86, 46.45], [-7.24, 3.12, 44.37], [-8.16, 0.53, 44.36], [-9.09, 5.74, 44.37], [-7.24, 7.01, 42.3], [-8.16, 4.42, 42.3], [-5.43, 4.44, 42.3], [-10.9, 0.54, 40.21], [-8.16, 0.54, 40.21], [-9.09, 5.74, 40.21], [-7.24, 7.01, 38.12], [-8.16, 4.42, 38.12], [-5.43, 4.44, 38.12], [-7.24, 3.13, 36.03], [-8.16, 0.54, 36.03], [-9.09, 5.74, 36.03], [-7.24, 7.01, 33.94], [-8.16, 4.42, 33.94], [-5.43, 4.44, 33.94], [-7.22, 3.12, 31.83], [-8.15, 0.52, 31.86], [-9.08, 5.72, 31.88], [-7.24, 6.95, 29.81], [-8.17, 4.37, 29.8], [-5.45, 4.43, 29.68], [-8.14, 3.18, 27.27], [-8.07, 0.49, 27.42], [-9.17, 5.89, 27.88], [-3.54, 5.65, 48.42], [-4.45, 3.06, 48.36], [-5.44, 0.57, 48.64], [-3.58, 1.82, 46.47], [-4.49, 7.0, 46.45], [-5.44, 4.45, 46.45], [-3.58, 5.71, 44.37], [-4.5, 3.13, 44.36], [-5.43, 0.56, 44.37], [-3.58, 1.83, 42.3], [-4.5, 7.01, 42.3], [-1.77, 7.04, 42.3], [-7.24, 3.13, 40.21], [-4.5, 3.13, 40.21], [-5.43, 0.56, 40.21], [-3.58, 1.83, 38.12], [-4.5, 7.01, 38.12], [-1.77, 7.04, 38.12], [-3.58, 5.72, 36.03], [-4.5, 3.13, 36.03], [-5.43, 0.56, 36.03], [-3.58, 1.83, 33.94], [-4.5, 7.01, 33.94], [-1.77, 7.04, 33.94], [-3.62, 5.71, 31.85], [-4.5, 3.15, 31.86], [-5.43, 0.57, 31.86], [-3.51, 1.89, 29.81], [-4.56, 7.04, 29.76], [-1.86, 7.07, 29.83], [-3.52, 5.72, 27.55], [-4.35, 3.07, 27.81], [-5.59, 0.87, 27.96]], "relaxed_positions_A": [[-0.95, 3.84, 7.36], [-0.94, 0.04, 7.36], [-3.0, 5.83, 7.97], [-5.44, 1.95, 8.28], [-2.55, 7.71, 8.36], [-2.55, 3.96, 8.36], [-0.01, 5.83, 8.28], [-2.86, 1.94, 8.42], [-4.21, 4.03, 9.52], [-4.21, 7.63, 9.52], [-1.54, 4.17, 9.97], [-1.54, 7.48, 9.96], [-0.12, 1.94, 10.69], [-2.89, 5.83, 11.06], [-5.48, 0.01, 11.08], [-5.48, 3.87, 11.08], [-2.67, 1.94, 11.05], [-5.37, 5.83, 11.42], [-3.98, 3.58, 12.32], [-3.98, 0.3, 12.32], [-1.23, 3.6, 12.61], [-1.23, 0.29, 12.61], [-2.7, 5.83, 13.46], [-5.37, 1.94, 13.81], [-2.75, 0.0, 13.84], [-2.75, 3.89, 13.84], [-0.12, 5.83, 13.87], [-2.8, 1.94, 14.22], [-4.26, 4.17, 15.07], [-4.26, 7.48, 15.07], [-1.52, 4.17, 15.36], [-1.52, 7.48, 15.36], [-0.05, 1.94, 16.21], [-2.87, 5.83, 16.57], [-5.49, 0.0, 16.59], [-5.49, 3.89, 16.59], [-2.62, 1.94, 16.62], [-5.44, 5.83, 16.98], [-3.97, 3.6, 17.83], [-3.97, 0.29, 17.83], [-1.23, 3.6, 18.12], [-1.23, 0.29, 18.12], [-2.7, 5.83, 18.97], [-5.37, 1.94, 19.32], [-2.75, 0.0, 19.35], [-2.75, 3.89, 19.35], [-0.12, 5.83, 19.38], [-2.8, 1.94, 19.73], [-4.26, 4.19, 20.58], [-4.22, 7.46, 20.63], [-1.52, 4.17, 20.89], [-1.45, 7.46, 20.79], [-0.02, 1.94, 21.74], [-2.78, 5.87, 22.16], [-5.48, 7.75, 22.15], [-5.48, 3.89, 22.07], [-2.72, 1.91, 22.19], [-5.67, 5.82, 22.45], [-4.0, 3.84, 23.37], [-4.05, 7.74, 23.44], [-1.18, 3.62, 23.67], [-1.4, 0.25, 23.41], [-2.31, 5.76, 24.6], [-5.32, 2.05, 24.91], [-2.64, 7.71, 24.98], [-2.73, 3.86, 24.91], [-10.93, 5.69, 24.95], [-2.91, 1.89, 24.87], [-4.2, 4.27, 26.09], [-4.02, 7.12, 26.17], [-6.44, 3.84, 7.36], [-6.43, 0.04, 7.36], [-8.49, 5.83, 7.97], [-10.93, 1.95, 8.28], [-8.04, 7.71, 8.36], [-8.04, 3.96, 8.36], [-5.51, 5.83, 8.28], [-8.35, 1.94, 8.42], [-9.7, 4.03, 9.52], [-9.7, 7.63, 9.52], [-7.03, 4.17, 9.97], [-7.03, 7.48, 9.96], [-5.61, 1.94, 10.69], [-8.38, 5.83, 11.06], [-10.97, 0.01, 11.08], [-10.97, 3.87, 11.08], [-8.16, 1.94, 11.05], [-10.86, 5.83, 11.42], [-9.47, 3.58, 12.32], [-9.47, 0.3, 12.32], [-6.72, 3.6, 12.61], [-6.72, 0.29, 12.61], [-8.19, 5.83, 13.46], [-10.86, 1.94, 13.81], [-8.24, 0.0, 13.84], [-8.24, 3.89, 13.84], [-5.61, 5.83, 13.87], [-8.29, 1.94, 14.22], [-9.76, 4.17, 15.07], [-9.76, 7.48, 15.07], [-7.01, 4.17, 15.36], [-7.01, 7.48, 15.36], [-5.54, 1.94, 16.21], [-8.36, 5.83, 16.57], [0.0, 0.0, 16.59], [0.0, 3.89, 16.59], [-8.11, 1.94, 16.62], [-10.93, 5.83, 16.98], [-9.46, 3.6, 17.83], [-9.46, 0.29, 17.83], [-6.72, 3.6, 18.12], [-6.72, 0.29, 18.12], [-8.19, 5.83, 18.97], [-10.86, 1.94, 19.32], [-8.24, 0.0, 19.35], [-8.24, 3.89, 19.35], [-5.61, 5.83, 19.38], [-8.29, 1.94, 19.73], [-9.76, 4.18, 20.54], [-9.69, 7.49, 20.65], [-7.0, 4.11, 20.82], [-6.98, 7.57, 20.87], [-5.36, 1.92, 21.78], [-8.32, 5.82, 22.01], [-0.01, 7.76, 22.11], [-10.97, 3.88, 22.07], [-8.12, 1.88, 22.09], [-10.89, 5.83, 22.51], [-9.4, 3.63, 23.21], [-9.54, 0.34, 23.53], [-6.78, 3.46, 23.46], [-6.76, 0.4, 23.75], [-8.19, 5.9, 24.45], [-0.01, 1.89, 24.75], [-8.22, 0.06, 25.05], [-8.18, 4.02, 24.65], [-5.53, 5.82, 24.85], [-6.84, 3.82, 25.98], [-9.57, 3.49, 25.82], [-0.9, 7.73, 26.04], [-10.92, 0.5, 48.44], [-0.85, 5.68, 48.37], [-1.84, 3.19, 48.66], [-10.96, 4.44, 46.49], [-0.89, 1.85, 46.47], [-1.84, 7.08, 46.47], [-10.96, 0.57, 44.38], [-0.9, 5.75, 44.38], [-1.83, 3.18, 44.39], [-10.96, 4.46, 42.32], [-0.9, 1.87, 42.32], [-9.15, 1.89, 42.32], [-3.64, 5.75, 40.23], [-0.9, 5.75, 40.23], [-1.83, 3.18, 40.23], [-10.96, 4.46, 38.14], [-0.9, 1.87, 38.14], [-9.15, 1.89, 38.14], [-10.96, 0.57, 36.05], [-0.9, 5.75, 36.05], [-1.83, 3.18, 36.05], [-10.96, 4.46, 33.96], [-0.9, 1.87, 33.96], [-9.15, 1.89, 33.96], [-10.95, 0.55, 31.87], [-0.92, 5.77, 31.9], [-1.83, 3.19, 31.9], [-10.93, 4.41, 29.88], [-0.84, 1.84, 29.85], [-9.11, 1.86, 29.77], [-0.04, 0.4, 27.81], [-0.88, 5.69, 28.06], [-1.68, 3.23, 27.7], [-7.26, 3.09, 48.44], [-8.18, 0.5, 48.37], [-9.16, 5.78, 48.66], [-7.3, 7.03, 46.49], [-8.21, 4.44, 46.47], [-9.16, 1.9, 46.47], [-7.3, 3.16, 44.38], [-8.22, 0.57, 44.38], [-9.15, 5.77, 44.39], [-7.3, 7.05, 42.32], [-8.22, 4.46, 42.32], [-5.49, 4.48, 42.32], [-10.96, 0.57, 40.23], [-8.22, 0.57, 40.23], [-9.15, 5.77, 40.23], [-7.3, 7.05, 38.14], [-8.22, 4.46, 38.14], [-5.49, 4.48, 38.14], [-7.3, 3.16, 36.05], [-8.22, 0.57, 36.05], [-9.15, 5.77, 36.05], [-7.3, 7.05, 33.96], [-8.22, 4.46, 33.96], [-5.49, 4.48, 33.96], [-7.28, 3.16, 31.86], [-8.22, 0.57, 31.86], [-9.14, 5.76, 31.9], [-7.3, 6.99, 29.8], [-8.23, 4.41, 29.84], [-5.52, 4.45, 29.7], [-8.15, 3.24, 27.3], [-8.17, 0.52, 27.41], [-9.22, 5.91, 27.91], [-3.6, 5.68, 48.44], [-4.51, 3.09, 48.37], [-5.5, 0.6, 48.66], [-3.64, 1.85, 46.49], [-4.55, 7.03, 46.47], [-5.5, 4.49, 46.47], [-3.64, 5.75, 44.38], [-4.56, 3.16, 44.38], [-5.49, 0.59, 44.39], [-3.64, 1.86, 42.32], [-4.56, 7.05, 42.32], [-1.83, 7.07, 42.32], [-7.3, 3.16, 40.23], [-4.56, 3.16, 40.23], [-5.49, 0.59, 40.23], [-3.64, 1.86, 38.14], [-4.56, 7.05, 38.14], [-1.83, 7.07, 38.14], [-3.64, 5.75, 36.05], [-4.56, 3.16, 36.05], [-5.49, 0.59, 36.05], [-3.64, 1.86, 33.96], [-4.56, 7.05, 33.96], [-1.83, 7.07, 33.96], [-3.68, 5.74, 31.86], [-4.56, 3.19, 31.88], [-5.5, 0.59, 31.89], [-3.59, 1.89, 29.81], [-4.63, 7.07, 29.76], [-1.92, 7.11, 29.84], [-3.56, 5.7, 27.58], [-4.38, 3.07, 27.85], [-5.65, 0.86, 27.95]], "largest_force_eV_per_A": 0.032}, "notes_on_the_results": {"warnings": ["LaGaO₃'s bare levels, and so the dipole, are those of its partly filled plane, and may be far from a real surface's. So may the line-up, where the crystals hardly bond.", "In the slab of ScNiSb, the elements' potentials have shifted from the bulk's by amounts that differ by 0.47 eV, and their mean places its edges.", "The joined cell has rearranged, moving an atom of O in LaGaO₃ by 2.5 Å, and another search could end elsewhere.", "The crystals have begun to react or mix, and the values include that. These atoms have lost at least half of their shortest bonds to their own crystal, and are bonded to the other: 1 O of LaGaO₃ (from Ga to Sc)."]}, "run_times": ["structure search with the learned potential PET-MAD and D3 (239 atoms): 627 s on 16 vCPUs (Intel Xeon).", "r²SCAN+rVV10 potentials and edges of a bulk crystal in our DFT code, 2 runs (3 to 20 atoms): 5 to 6 s each on 16 vCPUs (AMD EPYC).", "HSE06 band edges of a bulk crystal in our DFT code (20 atoms): 12 s on 60 vCPUs (AMD EPYC).", "HSE06 band edges of a bulk crystal in our DFT code (3 atoms): 17 s on 16 vCPUs (AMD EPYC).", "r²SCAN+rVV10 relaxation of a slab in our DFT code, 5 runs (99 to 239 atoms): 117 to 3,027 s each on 16 vCPUs (Intel Xeon).", "r²SCAN+rVV10 single point of a slab in our DFT code, 5 runs (99 to 239 atoms): 73 to 841 s each on 16 vCPUs (Intel Xeon)."]}